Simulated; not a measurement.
{"reaction": "WF6 + PH3 → W(PH2)F5 + HF", "what": "Protolysis in the gas: the PH2 of PH3 takes the place of F on W, and that leaves with its H.", "about": "One reaction of two uncharged molecules in the gas. The first is a precursor for atomic layer or chemical vapour deposition, a fragment of one or the product of its earlier exchanges, and the other a co-reactant, etchant, by-product or radical that it may meet. Such reactions run where doses overlap, and are only analogues of those on a surface. The reaction was listed by rule, so the same pair may react faster in another way, and its molecules may never have been made. Each is taken as a monomer, though some, such as BH3 and many of Al's, dimerise. Formulas show which atoms are joined, and no multiple bonds.", "method": {"program": "PySCF 2.15.1, in Gaussian basis sets with density fitting. Elements beyond Kr have scalar-relativistic core potentials, and lighter ones no relativity.", "search": "The learned potential OrbMol-v2 searched each molecule's shapes, conformers and spins. It sought the path from random guesses with the bonds half made, and by drawing the free molecules together, and followed each saddle down on both sides. Isomers of one complex are taken to interconvert freely.", "structures": "The lowest few forms of each molecule and the lowest path's saddles were relaxed in ωB97X-D3(BJ), in def2-TZVP with def2-SVP on C and H. So were that path's intermediates, and the reactants' complex and the deepest one where the potential binds them by over 34 kJ/mol, in one whole spin. That functional also gave the harmonic vibrations (by finite differences), the dipoles, the Mayer bond orders and the Hirshfeld charges, whose free atoms are spherical, spin-restricted Hartree–Fock ones.", "energies": "Single points on those structures in def2-TZVPD, with no counterpoise correction. ωB97M-V is the main method, and each molecule has the spin that is lowest in it. Open shells are unrestricted, and so is a singlet saddle, pair's complex or molecule with a partly filled d shell, where ωB97X-D3(BJ) finds that lower. Those states were tested for stability only in that functional, from which the others start. The d⁰ molecules of Cr, Ru and Os were tested too, unless a doubt says otherwise, but are taken as open shells only where all four functionals prefer that by 8 kJ/mol or more, since exact exchange favours it. Other singlet molecules are restricted and untested. r²SCAN has no exact exchange, and usually puts barriers too low. Spin–orbit coupling is left out, but for the levels of free O, OH and halogen atoms, which are from separate first-order PBE0 runs in our DFT code.", "CCSD(T)": "On restricted Hartree–Fock orbitals with a frozen core, in def2-TZVPP, plus MP2's change on going to def2-QZVPP. It isn't extrapolated to a complete basis. Transition metals' outer s and p shells, and the d shells of Ga to Br and In to I, are correlated in these valence bases with no counterpoise correction, which overbinds their saddles and complexes (by up to 26 kJ/mol, or 39%, in a few tests in MP2).", "thermal_terms": "Ideal gases at 1 bar, of rigid rotors with unscaled harmonic vibrations, each in one conformer. The entropy of modes under about 100 cm⁻¹ is damped by Grimme's formula. All the methods share these terms.", "rates": "Transition-state theory from the free reactants over each saddle, with Eckart's tunnelling. That is in series with their meeting, as hard spheres 5 Å across, and with the products' parting, by detailed balance with such a meeting (or for a single product, with its falling apart at kT/h). They're forward rates, in the limit of high pressure, with any complex in a steady state. An error of 10 kJ/mol changes one eightfold at 300 °C. The shared entropies' error can be tenfold too, and isn't in the spread."}, "known_errors": ["Against measurements on small molecules, ωB97M-V missed three of our five marks. Its reaction enthalpies are off by 7 kJ/mol on average (8%) in 27 cases with no transition metal, which passed, and by 20 (24%) in 14 with one, which missed. Its 16 rates of abstraction are off threefold on average, which passed. Its 12 other rates are off twentyfold, and their changes between like cases by 106%, which missed. The worst are its only two of transition metals: Ti(NMe2)4 with NH3 is ten million times too slow, for no known reason, and Fe(CO)4 with H2, which changes spin, 20,000 times too fast. Its 20 activation energies are off by 7 kJ/mol (42%), which missed. In that order CCSD(T), which lacks that Ti case, is off by 6%, 16%, elevenfold, eightfold and 21%. Four more cases have no calculated rate. Nearly all the rates are of silanes and germanes, and none is of Mo, W, Ru, Rh or Ir, nor of an exchange between centres, a silylation, an addition to an oxo or a transfer of O.", "In 47 random cases with a rate, most of them small, a separate search from other random starts gave one over ten times higher in 1 (2%), by 300,000 times, and over ten times lower in 2.", "DFT refines only the potential's lowest saddle for a stage, unless that fails. "], "molecules": {"WF6": {"spin": "singlet", "reacting_bonds": ["W–F 1.84 Å, order 1.09"], "charges_e": ["W +0.99"], "dipole_D": 0.0, "symmetry_number": 24}, "PH3": {"spin": "singlet", "reacting_bonds": ["H–P 1.42 Å, order 0.98"], "dipole_D": 0.72, "symmetry_number": 3}, "W(PH2)F5": {"spin": "singlet", "reacting_bonds": ["W–P 2.46 Å, order 1.16"], "charges_e": ["W +0.86"], "dipole_D": 1.79, "symmetry_number": 1}, "HF": {"spin": "singlet", "reacting_bonds": ["H–F 0.93 Å, order 0.97"], "dipole_D": 1.9, "symmetry_number": 1}}, "reaction_enthalpy_at_298_K_kJ_mol": {"ωB97M-V": 144.8, "PW6B95-D3(BJ)": 132.4, "PBE0-D3(BJ)": 128.8, "r²SCAN-D4": 145.0, "CCSD(T)": 132.6, "range": "16.2 kJ/mol, 12% of their mean size", "signs": "agree"}, "of_which_zero_point_kJ_mol": 1.9, "reaction_entropy_at_298_K_J_mol_K": 21.9, "ωB97M-V_reaction_free_energy_at_1_bar_kJ_mol": {"100 °C": 136.8, "200 °C": 134.6, "300 °C": 132.3, "400 °C": 129.8}, "paths": [{"whole_spin": "singlet", "tries": 192, "path": "The lowest found. A lower one may exist.", "stages": [{"saddle_between": "the reactants' complex and the products' complex, by descents in DFT", "imaginary_mode_cm-1": "1005i", "enthalpy_over_the_free_reactants_at_298_K_kJ_mol": {"ωB97M-V": 170.3, "PW6B95-D3(BJ)": 161.3, "PBE0-D3(BJ)": 153.3, "r²SCAN-D4": 153.6, "CCSD(T)": 169.5, "range": "17.0 kJ/mol, 11% of their mean size", "signs": "agree"}, "of_which_zero_point_kJ_mol": 2.1, "entropy_at_298_K_J_mol_K": -140.5, "parting": ["W–F 2.17 Å, order 0.48", "H–P 1.64 Å, order 0.56"], "forming": ["W–P 2.55 Å, order 0.86", "H–F 1.18 Å, order 0.41"], "charge_on_the_first_reactants_atoms_e": -0.24, "structure_Å": "W 0.00 0.00 0.00; F 1.73 -1.08 -0.74; F 0.35 -1.21 1.36; F -0.58 1.07 1.40; F -0.01 0.52 -1.78; F 1.46 1.12 0.13; F -1.85 0.08 -0.26; P -0.49 -2.27 -1.07; H 1.14 -2.03 -1.12; H -1.16 -3.11 -0.17; H -1.37 -2.15 -2.15"}]}], "rates": {"°C": [100, 200, 300, 400], "log10_rate_constant_cm3_per_molecule_and_s": {"ωB97M-V": [-37.3, -32.2, -28.8, -26.4], "PW6B95-D3(BJ)": [-36.0, -31.2, -28.0, -25.7], "PBE0-D3(BJ)": [-34.9, -30.3, -27.2, -25.0], "r²SCAN-D4": [-35.0, -30.4, -27.3, -25.1], "CCSD(T)": [-37.2, -32.1, -28.7, -26.3], "range": [2.4, 1.9, 1.6, 1.4]}, "ωB97M-V_log10_chance_per_collision": [-27.9, -22.8, -19.5, -17.1], "ωB97M-V_limited_at_300_°C_by": "a saddle", "ωB97M-V_tunnelling_factor_at_the_highest_saddle": [1.9, 1.5, 1.3, 1.2]}, "run_times": ["search over shapes, conformers and spins, with the learned potential OrbMol-v2, 4 runs (2 to 9 atoms): 12 to 32 s each on 4 vCPUs (AMD EPYC, Intel Xeon).", "ωB97X-D3(BJ) relaxations and vibrations, and single points in four functionals, in PySCF, 2 runs (7 to 9 atoms): 278 to 564 s each on 8 vCPUs (AMD EPYC).", "ωB97X-D3(BJ) relaxations and vibrations, and single points in four functionals, in PySCF, 2 runs (2 to 4 atoms): 10 to 21 s each on 4 vCPUs (AMD EPYC).", "search for a reaction's path, with the learned potential OrbMol-v2, 2 runs (11 atoms): 226 to 419 s each on 16 vCPUs (AMD EPYC).", "ωB97X-D3(BJ) saddle search and vibrations, and single points in four functionals, in PySCF (11 atoms): 2,563 s on 8 vCPUs (AMD EPYC).", "CCSD(T) in a triple-zeta basis, and MP2 in that and a quadruple-zeta one, in PySCF, 3 runs (7 to 11 atoms): 630 to 3,669 s each on 16 vCPUs (AMD EPYC).", "CCSD(T) in a triple-zeta basis, and MP2 in that and a quadruple-zeta one, in PySCF, 2 runs (2 to 4 atoms): 4 to 7 s each on 4 vCPUs (AMD EPYC)."]}